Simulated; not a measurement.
{"formula": "CaB2S3O13", "space_group": "P2_1/m", "property": "orbital make-up of the electronic states", "method": {"name": "r²SCAN, with Löwdin's projections of the states", "program": "our DFT code", "known_error": "In our tests on 61 crystals, our DFT code and VASP agreed within 0.05 eV on a centre and 1 point on a share nine times in ten, but another choice of orbitals often changes a share by 10 to 60% of itself, and typically moves a centre by 0.1 eV, or by 0.3 for an early metal's d and 0.7 for a metal's p."}, "notes": ["Our DFT code projects the states on free atoms' orbitals, made orthogonal by Löwdin's method, and our own script averages over energy, so counts and shares are approximate.", "A shell's centre is the mean energy of the middle 80% of its filled states, over all its element's atoms, and its marks are the means around their 10% and 90% points. Its count includes its share of the bonds, so a formally empty shell has one too.", "Energies are from the valence-band top, and states are counted down to −12 eV. A shell may have gaps between its marks, so its centre is a mean and needn't be a level. Weight in a distant band can pull a mark far out, and the centre too.", "The shares of the highest filled and the lowest empty state are means over any states that are degenerate with them. Those within 0.3 eV can differ, since a flatter band nearby can outweigh that state.", "The empty d shell of Ca is projected on for the shares, and not for the counts.", "The d shell of Ca is wide enough to take in part of the neighbours' states, so its weight in the filled states can be too high.", "The remaining notes are on the crystal's structure and ground state.", "The gap in r²SCAN is typically 20 to 30% too narrow, by our tests."], "caution": "Some of these results are doubtful; see the notes after them.", "structure": {"cell": {"a": 4.422, "b": 11.811, "c": 8.576, "beta": 106.45}, "sites": [["Ca", "2e", 0.2092, 0.25, 0.0853], ["B", "4f", 0.1314, 0.1449, 0.6682], ["S", "2e", 0.7895, 0.25, 0.399], ["S", "4f", 0.2931, 0.556, 0.1908], ["O", "2e", 0.1374, 0.25, 0.7479], ["O", "2e", 0.46, 0.25, 0.3888], ["O", "2e", 0.8328, 0.25, 0.2377], ["O", "4f", -0.0042, 0.0526, 0.7457], ["O", "4f", 0.0461, 0.6475, 0.5075], ["O", "4f", 0.2428, 0.6335, 0.0559], ["O", "4f", 0.3585, 0.0587, 0.1558], ["O", "4f", 0.4485, 0.1011, 0.6648]], "relaxed_in": "r²SCAN", "starting_structure": "a guess, made by putting other elements into another crystal's structure, and relaxing or resizing it with learned potentials"}, "values": {"filled_shells": {"B 2p": {"electrons_per_atom": 1.1, "centre_eV": -7.03, "lower_mark_eV": -10.3, "upper_mark_eV": -2.9}, "S 3p": {"electrons_per_atom": 1.3, "centre_eV": -6.51, "lower_mark_eV": -9.7, "upper_mark_eV": -3.1}, "O 2p": {"electrons_per_atom": 4.9, "centre_eV": -3.09, "lower_mark_eV": -7.9, "upper_mark_eV": -0.5}}, "shares_within_0.3_eV_of_the_valence_band_top_percent": {"O 2p": 98, "the rest": 1}, "shares_within_0.3_eV_of_the_conduction_band_bottom_percent": {"Ca 3d": 13, "O 2p": 10, "B 2p": 2, "S 3p": 2, "the rest": 72}, "shares_of_the_highest_filled_state_percent": {"O 2p": 98, "the rest": 1}, "shares_of_the_lowest_empty_state_percent": {"O 2p": 9, "Ca 3d": 4, "B 2p": 2, "S 3p": 1, "the rest": 85}}, "ground_state": {"method": "r²SCAN", "program": "our DFT code", "energy_above_hull_meV_per_atom": 0, "magnetic_order": "none"}, "notes_on_the_results": {"notes": ["What a shell has below the lowest energy that is counted, as in the 2s bands of N, O and F, is left out, so its count can be short. That limit may run through a band here, so the marks and centres of B 2p may depend on it.", "The rest of the states lies in shells that aren't named, such as most elements' outer s, or in no orbital, as between the atoms. At the conduction-band bottom it is so large that the named shells are a poor description. Most metals' empty p shells aren't projected on, so their neighbours' counts and shares take in part of that weight."]}, "run_times": {"this_property": ["Our DFT code, r²SCAN single point with density of states, 2 runs (38 atoms, 54 k-points, 455-point k-mesh for the density of states): 59 to 93 s each on 16 vCPUs (AMD EPYC).", "Of these, the runs added for the analysis of the shells (methods run: r²SCAN) used 25 vCPU-minutes.", "Of these, the runs added for the analysis of the band edges (methods run: r²SCAN) used 16 vCPU-minutes.", "A calculation may also rest on runs that weren't added for it."]}}